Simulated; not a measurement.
{"material": "P4/nmm LiOH(001) on P4₂/nmc HfO₂(001)", "family": "junctions of semiconductors and insulators", "design": {"substrate": "HfO2 P4_2/nmc", "film": "LiOH", "fit": 1}, "method": "One abrupt interface between two stoichiometric slabs in vacuum, at 0 K, with the film strained to the substrate. Indices are on the axes of each space group's standard setting. Each crystal was relaxed beforehand in r²SCAN+rVV10 in VASP. The learned potential PET-MAD ranked its faces and endings, and with D3 chose the arrangement, and but for magnetic metals and some other magnets set the film's thinning and inner displacements and each slab's far face, which DFT holds as they are. r²SCAN+rVV10 in our DFT code (PAW, 480 eV, dipole correction) relaxed up to 6 Å on each side of the interface, and the same atoms of each slab alone, for up to three pairs of endings. The values are those of the pair with the highest work of separation less the cost of its two cuts, which is the potential's less what the bare slabs gain in DFT. Band edges are those of the unstrained bulk crystals in HSE06, plus any spin–orbit shift from r²SCAN in VASP, lined up by the atoms' potentials in each slab's middle, and followed to the interface along any field there.", "check_against_measurements": {"summary": "The valence offsets were compared with published measurements on 103 pairs, whatever face was measured, and the conduction offsets on 40, many of them derived from measured gaps. They were 0.91 and 0.93 eV off (root mean square). Half of the valence offsets were within 0.38 eV, but 19 missed by over 1 eV, and the worst by 3.9 eV. Sorted afterwards, those with a face that is said to be made neutral by a partly filled plane, or with a warning of a field, did no better than predicting no change, and those with a gap of over 6 eV were about 1.2 eV off. The work and the dipole are unchecked. About a fifth of the library was added after this comparison: most of its magnets, ordered alloys and semimetals, every crystal of over 24 atoms, and those with Pr, Nd or a noble gas.", "properties": {"valence offset": {"bar": "missed, with a mean error in a change of 0.92 eV, against a bar of 0.35 and 1.76 for predicting no change", "least_change_taken_as_resolved": "0.95 eV"}, "conduction offset": {"bar": "missed, with a mean error in a change of 0.70 eV, against a bar of 0.35 and 1.42 for predicting no change", "least_change_taken_as_resolved": "0.95 eV"}}}, "warnings": ["Nothing tests how far the two crystals would react in time, or whether this interface could be grown. Other faces, endings or oxygen contents can give very different values."], "substrate": {"formula": "HfO2", "space_group": "P4_2/nmc", "lattice_lengths_A": [3.564, 3.564, 5.152], "face": "(001)", "cells_in_the_ending": 1, "outer_planes_before_relaxing": "O, Hf at 1.0 Å, O at 2.1 Å, O at 2.6 Å", "on_the_relaxed_bare_face": "each element's outermost atom lies at a depth of 0.0 Å for O and 0.9 Å for Hf", "hse06_gap_eV": 6.3, "r2scan_rvv10_gap_without_spin_orbit_coupling_eV": 5.16, "spin_orbit_coupling_included": true, "bare_ionisation_energy_eV": 9.07, "bare_electron_affinity_eV": 2.77}, "film": {"formula": "LiOH", "space_group": "P4/nmm", "lattice_lengths_A": [3.505, 3.505, 4.086], "face": "(001)", "cells_in_the_ending": 1, "outer_planes_before_relaxing": "H, O at 1.0 Å, Li₂ at 1.8 Å, O at 2.6 Å", "on_the_relaxed_bare_face": "each element's outermost atom lies at a depth of 0.0 Å for H, 1.0 Å for O and 1.8 Å for Li", "note": "The lattice lengths are the unstrained crystal's, and the bare levels the strained film's.", "hse06_gap_eV": 6.19, "r2scan_rvv10_gap_without_spin_orbit_coupling_eV": 4.93, "spin_orbit_coupling_included": false, "bare_ionisation_energy_eV": 6.04, "bare_electron_affinity_eV": -0.15}, "fit": "1 cell of LiOH(001) on 1 of HfO₂(001), with [010] along [100], in 12.7 Å² and 51 atoms; the film is strained by +1.7% and +1.7% in the plane and −1.6% along its normal", "values": {"valence_offset_eV": -0.52, "conduction_offset_eV": -0.64, "work_of_separation_J_per_m2": 0.74, "shortest_distance_across_A": 1.67, "interface_dipole_eV": -3.55, "alignment": "staggered (type II), with the lower conduction edge in LiOH and the higher valence edge in HfO₂"}, "standard_errors": {}, "definitions": {"valence_offset_eV": "The film's valence edge less the substrate's.", "conduction_offset_eV": "The film's conduction edge less the substrate's.", "work_of_separation_J_per_m2": "The energy to part the interface into two relaxed slabs, with the film still strained.", "shortest_distance_across_A": "The shortest distance between an atom of the substrate and one of the film.", "interface_dipole_eV": "How far joining raises the film's levels against the substrate's, from where a common vacuum level puts them."}, "search": ["the learned potential PET-MAD, with D3's dispersion, relaxed 32 placings, and has a work of separation of 0.75 J/m² for this one", "HfO₂ ends, before relaxing and in one cell of its face, in O, Hf at 1.0 Å, O at 2.1 Å, O at 2.6 Å", "LiOH ends, before relaxing and in one cell of its face, in H, O at 1.0 Å, Li₂ at 1.8 Å, O at 2.6 Å"], "other_endings": [], "bonding": "shortest distance across 1.67 Å (H–O, the film's atom first); contacts within 1.17 times their covalent radii and 0.7 Å of both atoms' shortest: O–Hf 7.9 per nm² at 2.37 Å, Li–Hf 7.9 per nm² at 3.03 Å", "structure": {"cell_A": [[3.564, 0.0, 0.0], [0.0, 3.564, 0.0], [0.0, 0.0, 50.4]], "symbols": "O Hf O O Hf O O Hf O O Hf O O Hf O O Hf O O Hf O H O Li Li O H H O Li Li O H H O Li Li O H H O Li Li O H H O Li Li O H", "substrate_atoms": 21, "positions_from_the_learned_potential_A": [[1.76, 0.01, 6.56], [1.76, 1.79, 7.51], [3.54, 1.79, 8.44], [1.76, 0.01, 9.17], [3.54, 0.0, 10.15], [3.56, 1.78, 11.14], [1.78, 0.0, 11.74], [1.78, 1.78, 12.76], [0.0, 1.78, 13.79], [1.78, 0.0, 14.29], [0.0, 0.0, 15.33], [0.0, 1.78, 16.37], [1.78, 0.0, 16.87], [1.78, 1.78, 17.91], [0.0, 1.76, 18.93], [1.78, 3.54, 19.5], [3.56, 3.51, 20.51], [3.48, 1.73, 21.49], [1.72, 3.54, 22.15], [1.87, 1.74, 23.12], [0.03, 2.19, 24.02], [3.21, 2.13, 43.84], [3.21, 2.13, 42.88], [1.43, 2.14, 42.06], [3.21, 0.35, 42.06], [1.43, 0.35, 41.25], [1.42, 0.35, 40.29], [3.23, 2.12, 39.86], [3.23, 2.12, 38.9], [1.45, 2.13, 38.08], [3.23, 0.34, 38.08], [1.45, 0.34, 37.26], [1.45, 0.34, 36.3], [3.23, 2.12, 35.84], [3.23, 2.12, 34.87], [1.45, 2.13, 34.06], [3.23, 0.34, 34.06], [1.45, 0.34, 33.24], [1.45, 0.34, 32.28], [3.23, 2.12, 31.82], [3.23, 2.12, 30.85], [1.45, 2.13, 30.04], [3.23, 0.34, 30.03], [1.45, 0.34, 29.22], [1.44, 0.34, 28.26], [3.27, 2.25, 27.83], [3.27, 2.23, 26.87], [1.48, 2.18, 26.1], [3.24, 0.48, 25.98], [1.59, 0.46, 25.07], [0.89, 3.47, 24.63]], "relaxed_positions_A": [[1.76, 0.01, 6.56], [1.76, 1.79, 7.51], [3.54, 1.79, 8.44], [1.76, 0.01, 9.17], [3.54, 0.0, 10.15], [3.56, 1.78, 11.14], [1.78, 0.0, 11.74], [1.78, 1.78, 12.76], [0.0, 1.78, 13.79], [1.78, 0.0, 14.29], [0.0, 0.0, 15.33], [0.0, 1.78, 16.37], [1.78, 0.0, 16.87], [1.78, 1.78, 17.91], [0.0, 1.76, 18.93], [1.78, 3.53, 19.49], [3.56, 3.51, 20.5], [3.48, 1.73, 21.49], [1.72, 3.54, 22.14], [1.86, 1.75, 23.11], [0.02, 2.19, 24.02], [3.21, 2.14, 43.88], [3.21, 2.15, 42.93], [1.43, 2.15, 42.11], [3.21, 0.37, 42.11], [1.43, 0.37, 41.29], [1.42, 0.36, 40.33], [3.23, 2.13, 39.9], [3.23, 2.14, 38.94], [1.45, 2.14, 38.13], [3.23, 0.36, 38.13], [1.45, 0.36, 37.31], [1.45, 0.36, 36.35], [3.23, 2.14, 35.88], [3.23, 2.14, 34.92], [1.45, 2.14, 34.1], [3.23, 0.36, 34.1], [1.45, 0.36, 33.29], [1.45, 0.36, 32.32], [3.23, 2.14, 31.86], [3.23, 2.14, 30.9], [1.45, 2.14, 30.08], [3.23, 0.36, 30.08], [1.45, 0.36, 29.26], [1.45, 0.35, 28.3], [3.27, 2.24, 27.84], [3.27, 2.24, 26.88], [1.48, 2.19, 26.08], [3.24, 0.48, 25.98], [1.59, 0.46, 25.08], [0.88, 3.49, 24.63]], "largest_force_eV_per_A": 0.058}, "run_times": ["structure search with the learned potential PET-MAD and D3 (51 atoms): 136 s on 16 vCPUs (AMD EPYC).", "r²SCAN+rVV10 potentials and edges of a bulk crystal in our DFT code, 2 runs (6 atoms): 3 to 4 s each on 16 vCPUs (AMD EPYC).", "HSE06 band edges of a bulk crystal in our DFT code, 2 runs (6 atoms): 5 to 7 s each on 16 vCPUs (AMD EPYC).", "r²SCAN+rVV10 relaxation of a slab in our DFT code, 3 runs (21 to 51 atoms): 35 to 116 s each on 16 vCPUs (Intel Xeon).", "r²SCAN+rVV10 single point of a slab in our DFT code, 3 runs (21 to 51 atoms): 9 to 55 s each on 16 vCPUs (Intel Xeon)."]}